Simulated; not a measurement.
{"material": "R-3m PdCoO₂(0001) on I4₁22 CdAs₂(110)", "family": "metals on semiconductors and insulators", "design": {"substrate": "CdAs2", "film": "PdCoO2", "fit": 1}, "method": "One abrupt interface between two stoichiometric slabs in vacuum, at 0 K, with the film strained to the substrate. Indices are on the axes of each space group's standard setting. Each crystal was relaxed beforehand in r²SCAN+rVV10 in VASP. The learned potential PET-MAD ranked its faces and endings, and with D3 chose the arrangement, and but for magnetic metals and some other magnets set the film's thinning and inner displacements and each slab's far face, which DFT holds as they are. r²SCAN+rVV10 in our DFT code (PAW, 480 eV, dipole correction) relaxed up to 6 Å on each side of the interface, and the same atoms of each slab alone, for up to three pairs of endings. The values are those of the pair with the highest work of separation less the cost of its two cuts, which is the potential's less what the bare slabs gain in DFT. Band edges are those of the unstrained bulk crystals in HSE06, plus any spin–orbit shift from r²SCAN in VASP, lined up by the atoms' potentials in each slab's middle, and followed to the interface along any field there.", "check_against_measurements": {"summary": "The barriers were compared with published measurements on 249 pairs, whatever face was measured and with a pair's two barriers related by its measured gap, and were 0.45 eV off for electrons and 0.53 for holes (root mean square), with the largest misses on wide gaps. Their differences between two substrates under one metal beat predicting none, though for electrons only narrowly without the gaps of over 5 eV, but those between two metals on one substrate didn't: they were 0.44 eV off against 0.38, though 70% of those measured at 0.2 eV or more had the right sign. The works were compared with those of 62 pairs, mostly from liquid drops on ceramics or glass and then raised by 28% (the median by which the solid metals' calculated surface energies exceed their liquids' measured surface tensions), and were 0.76 J/m² too high on average, most of all on nitrides, SiC and diamond, and their differences were worse than predicting none (1.04 against 0.54 J/m²). The dipole is unchecked. Where two metals' barriers were calculated to differ by 0.65 eV or more, the measured difference was typically a third of that, so a ranking of metals is the calculation's, and may not hold in real contacts. The 25 electron barriers that were calculated at 0.6 eV or less, with 1.5 eV or more for holes, were 0.5 eV too low on average. About a fifth of the library was added after this comparison: most of its magnets, ordered alloys and semimetals, every crystal of over 24 atoms, and those with Pr, Nd or a noble gas. Eleven electron barriers with those metals, seven of them Cr's, were then 0.77 eV off, or 0.43 without Cr on BN, which was 2.2 eV too low. Three more were stopped unfinished.", "properties": {"electron barrier": {"bar": "missed, with an error in a change of substrate of 0.63 eV, against a bar of 0.40 and 1.31 for predicting no change", "least_change_taken_as_resolved": "0.65 eV"}, "hole barrier": {"bar": "missed, with an error in a change of substrate of 0.80 eV, against a bar of 0.40 and 1.71 for predicting no change", "least_change_taken_as_resolved": "0.8 eV"}}, "failed": {"a barrier's change between two metals on one substrate": "an error of 0.44 eV, against a bar of 0.40 and 0.38 for predicting no change", "work of separation": "an error in a change of 1.04 J/m², against a bar of 0.45 and 0.54 for predicting no change"}}, "known_limit": "Against measurements of liquid metals on crystals with a gap, this method's works of separation did worse than predicting no change. They are those of ideal, clean faces, and can be many times the measured ones, above all on diamond, SiC and nitrides. Our DFT code often warns that a k-mesh, which is shifted off Γ, lacks the crystal's symmetry. For 107 bulk crystals with that warning, the HSE06 gaps were within 0.1 eV of VASP's. Its effect on the slabs is untested.", "warnings": ["Nothing tests how far the two crystals would react in time, or whether this interface could be grown. Other faces, endings or oxygen contents can give very different values."], "caution": "Some of these results are doubtful; see the notes after them.", "substrate": {"formula": "CdAs2", "space_group": "I4_122", "lattice_lengths_A": [7.997, 7.997, 4.701], "face": "(110)", "cells_in_the_ending": 2, "outer_planes_before_relaxing": "Cd, As₄ at 1.8 Å, Cd₂ at 2.8 Å", "on_the_relaxed_bare_face": "each element's outermost atom lies at a depth of 0.0 Å for Cd and 1.0 Å for As", "hse06_gap_eV": 0.91, "r2scan_rvv10_gap_without_spin_orbit_coupling_eV": 0.6, "spin_orbit_coupling_included": true, "bare_ionisation_energy_eV": 4.53, "bare_electron_affinity_eV": 3.62}, "film": {"formula": "PdCoO2", "space_group": "R-3m", "lattice_lengths_A": [2.817, 2.817, 17.74], "face": "(0001)", "cells_in_the_ending": 1, "outer_planes_before_relaxing": "Pd, O at 2.0 Å, Co at 3.0 Å", "on_the_relaxed_bare_face": "each element's outermost atom lies at a depth of 0.0 Å for Pd, 2.1 Å for O and 3.0 Å for Co", "note": "The lattice lengths are the unstrained crystal's, and the bare levels the strained film's.", "bare_work_function_eV": 4.63}, "fit": "8 cells of PdCoO₂(0001) on 2 of CdAs₂(110), with [10-10] along [001], in 53.2 Å² and 112 atoms; the film is strained by +0.4% and −3.7% in the plane and +0.9% along its normal", "values": {"electron_barrier_eV": 0.12, "hole_barrier_eV": 0.79, "work_of_separation_J_per_m2": 3.25, "shortest_distance_across_A": 2.32, "interface_dipole_eV": 0.89}, "standard_errors": {"electron_barrier_eV": 0.2, "hole_barrier_eV": 0.2, "interface_dipole_eV": 0.2}, "definitions": {"electron_barrier_eV": "The substrate's conduction edge less the Fermi level.", "hole_barrier_eV": "The Fermi level less the substrate's valence edge.", "work_of_separation_J_per_m2": "The energy to part the interface into two relaxed slabs, with the film still strained.", "shortest_distance_across_A": "The shortest distance between an atom of the substrate and one of the film.", "interface_dipole_eV": "How far joining raises the film's levels against the substrate's, from where a common vacuum level puts them.", "standard_errors": "Rough allowances for tied endings, a field in a slab, charge in r²SCAN's bands or a semimetal's gap on the k-mesh. They aren't statistical, and leave out the method's own error."}, "search": ["the learned potential PET-MAD, with D3's dispersion, relaxed 32 placings of 2 pairs of endings, and has a work of separation of 3.19 J/m² for this one", "CdAs₂(110) is made neutral by a partly filled outer plane, and ends, before relaxing and in 2 cells of its face, in Cd, As₄ at 1.8 Å, Cd₂ at 2.8 Å", "PdCoO₂ ends, before relaxing and in one cell of its face, in Pd, O at 2.0 Å, Co at 3.0 Å"], "other_endings": [], "bonding": "shortest distance across 2.32 Å (Pd–As, the film's atom first); contacts within 1.17 times their covalent radii and 0.7 Å of both atoms' shortest: Pd–As 16.9 per nm² at 2.32–2.48 Å, Pd–Cd 5.6 per nm² at 2.63–2.94 Å", "structure": {"cell_A": [[4.701, 0.0, 0.0], [0.0, 11.309, 0.0], [0.0, 0.0, 46.08]], "symbols": "Cd As As As As Cd Cd As As As As Cd Cd As As As As Cd Cd As As As As Cd Cd As As As As Cd Cd As As As As Cd Cd As As As As Cd Cd As As As As Cd O Co O Pd O Co O Pd O Co O Pd O Co O Pd O Co O Pd O Co O Pd O Co O Pd O Co O Pd O Co O Pd O Co O Pd O Co O Pd O Co O Pd O Co O Pd O Co O Pd O Co O Pd O Co O Pd", "substrate_atoms": 48, "positions_from_the_learned_potential_A": [[0.02, 11.26, 6.69], [1.86, 1.12, 8.16], [0.64, 4.64, 8.03], [4.06, 6.67, 8.03], [2.84, 10.19, 8.18], [3.63, 3.0, 9.21], [1.07, 8.3, 9.22], [1.73, 4.6, 10.2], [0.58, 1.07, 10.24], [4.13, 10.23, 10.25], [2.97, 6.7, 10.2], [2.35, 0.0, 11.98], [4.7, 5.65, 11.98], [4.11, 1.07, 13.74], [2.94, 4.58, 13.74], [1.76, 6.73, 13.74], [0.59, 10.24, 13.74], [1.18, 2.83, 14.81], [3.53, 8.48, 14.81], [4.11, 4.58, 15.88], [2.94, 1.07, 15.88], [1.76, 10.24, 15.88], [0.59, 6.73, 15.88], [4.7, 0.0, 17.64], [2.35, 5.65, 17.64], [1.76, 1.07, 19.39], [0.59, 4.58, 19.39], [4.11, 6.73, 19.39], [2.94, 10.24, 19.39], [3.53, 2.83, 20.46], [1.18, 8.48, 20.46], [1.76, 4.58, 21.54], [0.59, 1.07, 21.54], [4.11, 10.24, 21.54], [2.94, 6.73, 21.54], [2.42, 0.22, 23.3], [4.63, 5.45, 23.27], [4.07, 1.27, 25.14], [2.88, 5.05, 25.23], [1.61, 7.12, 24.71], [0.7, 10.55, 25.16], [1.07, 3.22, 25.65], [3.73, 8.57, 24.89], [4.33, 4.4, 27.69], [2.64, 1.65, 27.17], [1.53, 10.87, 27.51], [3.68, 8.45, 27.73], [1.36, 6.76, 27.28], [2.12, 5.72, 39.39], [2.89, 4.31, 38.5], [3.65, 2.89, 37.49], [3.66, 2.89, 35.53], [3.66, 2.9, 33.54], [2.07, 5.71, 32.58], [2.81, 4.3, 31.61], [2.85, 4.32, 29.5], [2.12, 8.55, 39.39], [2.89, 7.14, 38.5], [3.65, 5.72, 37.49], [3.66, 5.72, 35.53], [3.67, 5.71, 33.54], [2.09, 8.55, 32.56], [2.84, 7.11, 31.62], [2.85, 7.14, 29.52], [4.47, 7.14, 39.39], [0.54, 5.72, 38.5], [1.3, 4.31, 37.49], [1.31, 4.31, 35.53], [1.3, 4.3, 33.54], [4.43, 7.13, 32.57], [0.5, 5.73, 31.61], [0.48, 5.69, 29.52], [2.12, 0.07, 39.39], [2.89, 9.96, 38.5], [3.65, 8.55, 37.49], [3.66, 8.55, 35.53], [3.67, 8.55, 33.54], [2.07, 0.07, 32.55], [2.84, 9.96, 31.55], [2.84, 9.97, 29.39], [4.47, 9.96, 39.39], [0.54, 8.55, 38.5], [1.3, 7.13, 37.49], [1.31, 7.13, 35.53], [1.32, 7.14, 33.55], [4.42, 9.96, 32.55], [0.51, 8.54, 31.61], [0.5, 8.53, 29.5], [2.12, 2.89, 39.39], [2.89, 1.48, 38.5], [3.65, 0.07, 37.49], [3.66, 0.06, 35.53], [3.65, 0.06, 33.53], [2.06, 2.89, 32.56], [2.84, 1.48, 31.58], [2.91, 1.53, 29.5], [4.47, 1.48, 39.39], [0.54, 0.07, 38.5], [1.3, 9.96, 37.49], [1.31, 9.96, 35.53], [1.32, 9.97, 33.53], [4.42, 1.48, 32.57], [0.47, 0.08, 31.59], [0.51, 0.07, 29.52], [4.47, 4.31, 39.39], [0.54, 2.89, 38.5], [1.3, 1.48, 37.49], [1.31, 1.48, 35.53], [1.31, 1.47, 33.54], [4.42, 4.3, 32.56], [0.49, 2.88, 31.59], [0.52, 2.91, 29.41]], "relaxed_positions_A": [[0.02, 11.26, 6.69], [1.86, 1.12, 8.16], [0.64, 4.64, 8.03], [4.06, 6.67, 8.03], [2.84, 10.19, 8.18], [3.63, 3.0, 9.21], [1.07, 8.3, 9.22], [1.73, 4.6, 10.2], [0.58, 1.07, 10.24], [4.13, 10.23, 10.25], [2.97, 6.7, 10.2], [2.35, 0.0, 11.98], [4.7, 5.65, 11.98], [4.11, 1.07, 13.74], [2.94, 4.58, 13.74], [1.76, 6.73, 13.74], [0.59, 10.24, 13.74], [1.18, 2.83, 14.81], [3.53, 8.48, 14.81], [4.11, 4.58, 15.88], [2.94, 1.07, 15.88], [1.76, 10.24, 15.88], [0.59, 6.73, 15.88], [4.7, 0.0, 17.64], [2.35, 5.65, 17.64], [1.76, 1.07, 19.39], [0.59, 4.58, 19.39], [4.11, 6.73, 19.39], [2.94, 10.24, 19.39], [3.53, 2.83, 20.46], [1.18, 8.48, 20.46], [1.76, 4.58, 21.54], [0.59, 1.07, 21.54], [4.11, 10.24, 21.54], [2.94, 6.73, 21.54], [2.42, 0.19, 23.3], [4.65, 5.47, 23.26], [4.06, 1.33, 25.12], [2.96, 5.07, 25.28], [1.58, 7.13, 24.73], [0.68, 10.57, 25.15], [1.11, 3.24, 25.61], [3.71, 8.58, 24.91], [4.3, 4.44, 27.64], [2.66, 1.64, 27.17], [1.51, 10.87, 27.5], [3.65, 8.45, 27.7], [1.32, 6.8, 27.3], [2.11, 5.72, 39.41], [2.88, 4.31, 38.52], [3.64, 2.9, 37.52], [3.65, 2.89, 35.55], [3.65, 2.89, 33.56], [2.07, 5.71, 32.59], [2.8, 4.3, 31.61], [2.88, 4.33, 29.51], [2.11, 8.55, 39.41], [2.88, 7.14, 38.52], [3.64, 5.72, 37.52], [3.65, 5.72, 35.55], [3.66, 5.71, 33.56], [2.08, 8.55, 32.58], [2.83, 7.11, 31.62], [2.84, 7.17, 29.54], [4.46, 7.14, 39.41], [0.53, 5.72, 38.52], [1.29, 4.31, 37.52], [1.3, 4.31, 35.55], [1.29, 4.3, 33.56], [4.42, 7.13, 32.58], [0.49, 5.73, 31.61], [0.47, 5.68, 29.53], [2.11, 0.07, 39.41], [2.88, 9.96, 38.52], [3.64, 8.55, 37.52], [3.65, 8.55, 35.55], [3.67, 8.55, 33.56], [2.07, 0.07, 32.56], [2.84, 9.96, 31.57], [2.81, 9.98, 29.39], [4.46, 9.96, 39.41], [0.53, 8.55, 38.52], [1.29, 7.14, 37.52], [1.3, 7.13, 35.55], [1.31, 7.14, 33.56], [4.42, 9.96, 32.57], [0.51, 8.55, 31.61], [0.45, 8.53, 29.51], [2.11, 2.9, 39.41], [2.88, 1.48, 38.52], [3.64, 0.07, 37.52], [3.65, 0.07, 35.55], [3.65, 0.06, 33.55], [2.06, 2.89, 32.58], [2.83, 1.49, 31.58], [2.91, 1.54, 29.51], [4.46, 1.48, 39.41], [0.53, 0.07, 38.52], [1.29, 9.96, 37.52], [1.3, 9.96, 35.55], [1.31, 9.97, 33.55], [4.41, 1.48, 32.57], [0.47, 0.08, 31.59], [0.51, 0.08, 29.53], [4.46, 4.31, 39.41], [0.53, 2.9, 38.52], [1.29, 1.48, 37.52], [1.3, 1.48, 35.55], [1.3, 1.47, 33.55], [4.41, 4.3, 32.57], [0.49, 2.88, 31.59], [0.52, 2.94, 29.39]], "largest_force_eV_per_A": 0.02}, "notes_on_the_results": {"warnings": ["Alone, the slab of CdAs₂ has states deep in its gap, as a face that isn't fully reconstructed does. Its bare levels, the dipole and the work may therefore be far from a real surface's, and so may the line-up where the crystals hardly bond.", "The Fermi level has reached r²SCAN's own conduction band, whose carriers hold it back, so the barriers are less sure. The edges are read just behind the relaxed atoms.", "The joined cell has rearranged, moving an atom of As in CdAs₂ by 2.4 Å, and another search could end elsewhere."]}, "run_times": ["structure search with the learned potential PET-MAD and D3 (112 atoms): 349 s on 16 vCPUs (AMD EPYC).", "r²SCAN+rVV10 potentials and edges of a bulk crystal in our DFT code (6 atoms): 7 s on 16 vCPUs (AMD EPYC).", "HSE06 band edges of a bulk crystal in our DFT code (6 atoms): 24 s on 16 vCPUs (AMD EPYC).", "r²SCAN+rVV10 relaxation of a slab in our DFT code, 3 runs (48 to 112 atoms): 86 to 436 s each on 16 vCPUs (AMD EPYC).", "r²SCAN+rVV10 single point of a slab in our DFT code, 3 runs (48 to 112 atoms): 95 to 478 s each on 16 vCPUs (AMD EPYC, Intel Xeon)."]}